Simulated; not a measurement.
{"film": "amorphous In–Ga–Zn oxide (In:Ga:Zn = 3:2:1)", "defect": "an oxygen vacancy", "series": "Oxygen vacancies in amorphous In–Ga–Zn oxide (In:Ga:Zn = 3:2:1), from site to site", "method": "Plane-wave PAW DFT in our DFT code, at the one k-point (¼, ¼, ¼) and at the film's own fixed lattice. r²SCAN found the structures, with the middle of a smooth cutoff at 330 eV in the searches and then at 540 eV. HSE06, DD-PBE0 and HISS are single points at those structures, at 510 eV. DD-PBE0 has 1/ε∞ = 0.267 of exact exchange, by the film's calculated ε∞, and HISS is a double range-separated hybrid. An even number of electrons was relaxed without spin, and then tested for a lower magnetic state in r²SCAN, but in the hybrids only at saddles with a narrow gap. \"HSE06, relaxed\" is no single point, but has each structure converged again in HSE06. At each charge DFT relaxed starting structures about the site, and for a full shell that stayed there a learned potential proposed more. The lowest form at the site was taken, which needn't be the lowest in the cell. Where hops were searched, it then settled, step by step, into any lower minimum that it reaches with its electrons kept, either over less than 0.2 eV or, if that minimum is no hop away, by a way no higher than its lowest hop. Values are for the settled form unless they say otherwise. A vacancy lies at that O site of the perfect film which is left over when all O are matched to those by the least movement, so it can move while trapped electrons stay on some of the same metals. An ionised one often settles at another site, and its main level then includes that move. Annealing, which wasn't done, would let an ionised one find lower sites and the glass close up further about it, and so raise its levels. A hop moves an O or H by over 1.5 Å to another site, or changes what an H is bonded to. It keeps any trapped electrons at every minimum and saddle on its way, and in r²SCAN has a barrier back of at least 0.15 eV. Its barrier is r²SCAN's highest saddle over the start, with no zero-point energy or correction for images. Where it has several, those within 0.1 eV of that one were tested too, and some lower ones, as where its prefactor is large. Its rate adds the waiting time over any of them that lengthens the wait by a quarter or more in some method. An untested one may still be the slowest. A rate is along that one way, and counts no time in any minimum but the start. A hop's end may fall further. A single hop may be undone, so these aren't the activation energies of diffusion. Climbing-image nudged elastic bands (NEBs) ran towards the likeliest neighbouring minima. A saddle was sought at each hump, and any that converged was relaxed down both sides, until saddles, or NEBs with no hump, joined the two ends, or a few rounds had run. The lowest hops found are given, with each sort of end in turn. Rates are from harmonic transition-state theory with quantum modes and no thermal expansion, times Skodje and Truhlar's tunnelling factor for a parabolic barrier. A prefactor is one saddle's rate divided by exp(−barrier/kT), so it includes the zero-point energy, which the barrier leaves out. Every method's rate has r²SCAN's prefactor, in which any other mode within 15 cm⁻¹ of zero counts as 15. The modes are the whole cell's, at the lower cutoff. Structures and charges are r²SCAN's. In, Ga and Zn count as bonded to O within 2.65, 2.35 and 2.5 Å, and to H within 2.45, 2.2 and 2.25. A bond to O is broken or made if it passes that by 0.15 Å on both sides. Coordinates are in Å from the O, the vacant site, the H or the middle of two H.", "film's_making": "The film is modelled by 8 cubic, periodic and stoichiometric cells of 174 atoms, with no surface and no hydrogen of their own. A learned potential cooled each from a melt, at 10 K/ps from 1,900 to 700 K, at no pressure. r²SCAN relaxed the cells to zero pressure, though a cube keeps a shear stress of about 1 GPa, and aged them: it put a vacancy (neutral, and +2) or a proton at each O, or a hydride beside each metal atom, relaxed, undid that and relaxed again, and kept any form that was over 0.04 eV lower with no O–O or metal–metal bond. A wider search can still find lower ones. A sputtered or ALD film isn't made so, and its structure may differ.", "known_errors": "At 34 sites r²SCAN's search was repeated with twice the effort and another seed. Of their 50 lowest barriers, 37 stayed within 0.05 eV. The rest moved by a median of 24%, and three several-fold, mostly as the defect began in another form. At the full cutoff and with opposite finite differences, 12 hops' r²SCAN prefactors moved by 0.08 of a decade (root mean square; 20%), but the harmonic approximation itself wasn't tested. Converged again in cells eight times as large, in r²SCAN at the lower cutoff, 61 barriers moved by 0.10 eV (root mean square; 12% of their mean), and most where the defect rearranges the film widely. Nine more had saddles whose filled level lay over r²SCAN's conduction edge or within 0.3 eV of it, and at least four of those ionised. Even with their electrons kept at the defect, the nine fell by 25% on average (17% in HSE06 at those structures), and two by over 75%. At the same structures, 31 r²SCAN barriers differed in VASP by 0.05 eV (root mean square; 6%). Against the RPA at the same structures, 36 barriers of defects with H were on average 12% lower in r²SCAN, and 7 to 8% in HSE06 and DD-PBE0, while HISS's scattered by 12%. For 24 of bare vacancies, the root mean square difference was 5% in HSE06 and DD-PBE0, 10% in r²SCAN and 14% in HISS. ", "lab_check": "We found no measured barrier or rate that is known to be this defect's, so these values are unchecked. Models of films' anneals and transistors' drift that were built on like calculations have missed their tests against measurements.", "cell": {"atoms": "In36 Ga24 Zn12 O102", "side_Å": 13.07, "film's_density_g/cm³": 6.15}, "site": "cell 7, site 80 (In2Ga2), an O that was chosen at random, apart from its cell's others", "charges": [{"charge": "+2", "start": {"vacant_O_site_in_the_perfect_film,_which_isn't_the_chosen_one": {"its_metals_(and_how_many_O_each_has)": "Ga at 1.79 Å (4 O), Ga at 2.02 Å (5 O), In at 2.04 Å (6 O)", "Bader_charge_e": -1.26, "electron's_potential_energy_over_the_mean_at_O_eV": -0.05}}, "search": "19 relaxations at neighbouring places, 42 NEBs and 45 saddles", "hops": [{"hop": "the vacancy moves", "saddles_on_the_way": 2, "film's_change": {"furthest_move": "O by 1.85 Å", "move_over_0.5_Å": "8 O, 1 In, 3 Zn and 1 Ga", "bonds_broken": "3 In–O, 1 Ga–O and 3 Zn–O", "bonds_made": "4 In–O, 2 Ga–O and 2 Zn–O"}, "saddle": {"its_unstable_mode_moves_most": "O", "moving_O's_metals": "Ga at 1.83 Å (4 O), In at 2.08 Å (6 O)", "atoms_within_3.5_Å_of_the_moving_O_xyz": "O 0.00 0.00 0.00; Ga -0.81 -1.34 -0.95; In -0.58 2.00 -0.11; O 0.69 -1.28 -2.14; Zn 0.69 -1.75 1.99; O -2.32 0.92 1.15; Ga 0.99 0.58 -2.64; Zn -2.13 -0.80 1.92; O -2.60 -0.80 -1.25; O 0.52 2.34 1.89; O 3.16 0.17 -0.12; O 2.37 -1.97 1.04; O -1.29 -2.98 -0.30; O -0.23 1.92 -2.81", "imaginary_wavenumber_cm⁻¹": 111}, "end": {"metals_about_the_emptied_site": "InGaZn2"}, "end_over_the_start_eV": {"r²SCAN": -0.68, "HSE06": -0.62, "DD-PBE0": -0.61, "HISS": -0.58}, "barrier_eV": {"r²SCAN": 0.44, "HSE06": 0.57, "DD-PBE0": 0.58, "HISS": 0.73, "HSE06, relaxed": 0.54}, "barrier's_range_across_methods": {"eV": 0.29, "percent_of_their_mean": 50}, "zero-point_change_eV": -0.05, "other_saddles_that_slow_it": [{"over_r²SCAN's_highest_eV": {"r²SCAN": -0.01, "HSE06": -0.08, "DD-PBE0": -0.09, "HISS": -0.18}, "imaginary_wavenumber_cm⁻¹": 92, "zero-point_change_eV": -0.02, "prefactor_THz": {"100 °C": 12.0, "250 °C": 11.0, "400 °C": 11.0}}], "rates": {"100 °C": {"prefactor_THz": 220.0, "log10_of_the_rate_per_second": {"r²SCAN": 7.2, "HSE06": 6.3, "DD-PBE0": 6.1, "HISS": 4.5, "HSE06, relaxed": 6.7}, "range_in_decades": 2.7}, "250 °C": {"prefactor_THz": 190.0, "log10_of_the_rate_per_second": {"r²SCAN": 8.9, "HSE06": 8.2, "DD-PBE0": 8.1, "HISS": 7.2, "HSE06, relaxed": 8.5}, "range_in_decades": 1.7}, "400 °C": {"prefactor_THz": 180.0, "log10_of_the_rate_per_second": {"r²SCAN": 9.8, "HSE06": 9.3, "DD-PBE0": 9.2, "HISS": 8.6, "HSE06, relaxed": 9.5}, "range_in_decades": 1.2}}, "notes": ["At the end, relaxing in HSE06 led to another structure, with a move of 0.6 Å, so that has no value.", "Its rates count the other saddle given too, while the barrier and the prefactor beside them are those of r²SCAN's highest alone. A height over it is from single points at both saddles, as the search left them, with spin tested only at a narrow gap. Relaxed HSE06 takes HSE06's."]}, {"hop": "the vacancy moves", "saddles_on_the_way": 4, "at_the_highest": "a rearrangement on the way", "film's_change": {"furthest_move": "O by 1.78 Å", "move_over_0.5_Å": "10 O, 2 Ga, 3 In and 1 Zn", "bonds_broken": "9 In–O, 3 Ga–O and 2 Zn–O", "bonds_made": "11 In–O, 3 Ga–O and 1 Zn–O"}, "saddle": {"its_unstable_mode_moves_most": "O", "moving_O's_metals": "Ga at 1.89 Å (5 O), In at 2.18 Å (6 O), In at 2.30 Å (6 O)", "atoms_within_3.5_Å_of_the_moving_O_xyz": "O 0.00 0.00 0.00; Ga 0.18 1.60 -0.98; In -1.43 -1.54 0.56; In 2.22 0.23 0.54; Ga 0.75 -1.47 -1.76; O 1.47 2.13 0.22; O 0.88 0.23 -2.55; O -0.30 -2.64 -0.81; O 2.36 -1.33 -0.85; O -1.54 2.40 -0.59; In -0.75 0.83 2.72; O -0.59 -1.24 2.61; O -2.71 -0.01 1.44; Ga -2.91 1.53 0.47; O 1.47 0.95 2.93", "imaginary_wavenumber_cm⁻¹": 94}, "end": {"metals_about_the_emptied_site": "InGa2"}, "end_over_the_start_eV": {"r²SCAN": 0.36, "HSE06": 0.3, "DD-PBE0": 0.28, "HISS": 0.12, "HSE06, relaxed": 0.32}, "barrier_eV": {"r²SCAN": 0.63, "HSE06": 0.72, "DD-PBE0": 0.74, "HISS": 0.86, "HSE06, relaxed": 0.73}, "barrier's_range_across_methods": {"eV": 0.24, "percent_of_their_mean": 32}, "zero-point_change_eV": -0.03, "other_saddles_that_slow_it": [{"over_r²SCAN's_highest_eV": {"r²SCAN": -0.1, "HSE06": -0.19, "DD-PBE0": -0.22, "HISS": -0.43}, "imaginary_wavenumber_cm⁻¹": 154, "zero-point_change_eV": 0.03, "prefactor_THz": {"100 °C": 0.59, "250 °C": 0.72, "400 °C": 0.79}}], "rates": {"100 °C": {"prefactor_THz": 11.0, "log10_of_the_rate_per_second": {"r²SCAN": 4.3, "HSE06": 3.3, "DD-PBE0": 3.1, "HISS": 1.4, "HSE06, relaxed": 3.1}, "range_in_decades": 2.9}, "250 °C": {"prefactor_THz": 10.0, "log10_of_the_rate_per_second": {"r²SCAN": 6.6, "HSE06": 6.0, "DD-PBE0": 5.9, "HISS": 4.7, "HSE06, relaxed": 5.9}, "range_in_decades": 1.9}, "400 °C": {"prefactor_THz": 9.6, "log10_of_the_rate_per_second": {"r²SCAN": 7.8, "HSE06": 7.4, "DD-PBE0": 7.4, "HISS": 6.5, "HSE06, relaxed": 7.3}, "range_in_decades": 1.3}}, "notes": ["Its rates count the other saddle given too, while the barrier and the prefactor beside them are those of r²SCAN's highest alone. A height over it is from single points at both saddles, as the search left them, with spin tested only at a narrow gap. Relaxed HSE06 takes HSE06's."]}, {"hop": "the vacancy moves", "saddles_on_the_way": 3, "film's_change": {"furthest_move": "O by 3.06 Å", "move_over_0.5_Å": "12 O, 1 Ga, 4 In and 1 Zn", "bonds_broken": "9 In–O, 4 Ga–O and 2 Zn–O", "bonds_made": "10 In–O, 4 Ga–O and 1 Zn–O"}, "saddle": {"its_unstable_mode_moves_most": "O", "moving_O's_metals": "In at 2.09 Å (6 O), In at 2.22 Å (5 O), In at 2.50 Å (5 O)", "atoms_within_3.5_Å_of_the_moving_O_xyz": "O 0.00 0.00 0.00; In 1.02 0.40 1.78; In -1.94 -0.43 0.98; Ga 2.02 -0.56 -1.11; In -0.89 0.49 -2.29; O 1.23 0.82 -2.12; O -1.34 -2.38 0.56; O -1.05 -1.57 -2.15; O 1.94 2.14 0.52; Ga 0.51 -2.80 0.72; O -0.94 -0.37 2.87; O 1.13 -1.87 2.19; O 1.93 -2.40 -0.43; Ga 1.64 2.45 -1.25; O -0.14 2.27 2.42; O -2.93 1.44 0.92", "imaginary_wavenumber_cm⁻¹": 128}, "end": {"metals_about_the_emptied_site": "In3"}, "end_over_the_start_eV": {"r²SCAN": -0.04, "HSE06": -0.19, "DD-PBE0": -0.21, "HISS": -0.41, "HSE06, relaxed": -0.18}, "barrier_eV": {"r²SCAN": 0.65, "HSE06": 0.61, "DD-PBE0": 0.61, "HISS": 0.53, "HSE06, relaxed": 0.62}, "barrier's_range_across_methods": {"eV": 0.12, "percent_of_their_mean": 20}, "zero-point_change_eV": 0.04, "other_saddles_that_slow_it": [{"over_r²SCAN's_highest_eV": {"r²SCAN": -0.03, "HSE06": 0.11, "DD-PBE0": 0.13, "HISS": 0.33}, "imaginary_wavenumber_cm⁻¹": 94, "zero-point_change_eV": -0.03, "prefactor_THz": {"100 °C": 11.0, "250 °C": 10.0, "400 °C": 9.6}}], "rates": {"100 °C": {"prefactor_THz": 0.19, "log10_of_the_rate_per_second": {"r²SCAN": 2.5, "HSE06": 2.8, "DD-PBE0": 2.8, "HISS": 1.4, "HSE06, relaxed": 2.7}, "range_in_decades": 1.4}, "250 °C": {"prefactor_THz": 0.24, "log10_of_the_rate_per_second": {"r²SCAN": 5.1, "HSE06": 5.4, "DD-PBE0": 5.4, "HISS": 4.7, "HSE06, relaxed": 5.3}, "range_in_decades": 0.7}, "400 °C": {"prefactor_THz": 0.26, "log10_of_the_rate_per_second": {"r²SCAN": 6.5, "HSE06": 6.8, "DD-PBE0": 6.8, "HISS": 6.5, "HSE06, relaxed": 6.7}, "range_in_decades": 0.3}}, "notes": ["Its rates count the other saddle given too, while the barrier and the prefactor beside them are those of r²SCAN's highest alone. A height over it is from single points at both saddles, as the search left them, with spin tested only at a narrow gap. Relaxed HSE06 takes HSE06's."]}]}, {"charge": "0", "start": {"vacant_O_site_in_the_perfect_film": {"its_metals_(and_how_many_O_each_has)": "Ga at 1.88 Å (4 O), Ga at 1.89 Å (4 O), In at 2.25 Å (6 O), In at 2.29 Å (6 O)", "Bader_charge_e": -1.33, "electron's_potential_energy_over_the_mean_at_O_eV": -0.44}, "trapped_electrons": {"of_the_highest_filled_level": "Ga with 3 O has 17% (and gains 0.62 e), Ga with 3 O has 16% (and gains 0.55 e)", "closest_of_those_metals": "Ga–Ga at 2.44 Å, against 2.93 in the perfect film"}}, "search": "13 relaxations at neighbouring places, 30 NEBs and 31 saddles", "ionising": "It can give electrons to the conduction band. In r²SCAN the lowest such way found has its top 1.02 eV over the start. That is only an upper bound, and has no rate, since the band lies well over its true edge at this k-point.", "hops": "None with a converged saddle and its electrons trapped all the way was found within about 3.5 eV, which doesn't show that there is none."}], "note_on_the_runs": "A run of rough relaxations has up to four, with the time of all and the steps of the longest.", "run_times": ["rough r²SCAN relaxations of a search, in our DFT code, 10 runs (173 atoms): 178 to 2,528 s each on 4 vCPUs (AMD EPYC, Intel Xeon).", "rough r²SCAN bands, with their saddles and descents, in our DFT code, 24 runs (173 atoms): 275 to 2,624 s each on 8 vCPUs (AMD EPYC, Intel Xeon).", "rough r²SCAN bands, with their saddles and descents, in our DFT code, 48 runs (173 atoms): 144 to 5,521 s each on 4 vCPUs (AMD EPYC, Intel Xeon).", "r²SCAN saddle search and single point, in our DFT code, 4 runs (173 atoms): 222 to 716 s each on 8 vCPUs (AMD EPYC, Intel Xeon).", "single points in HSE06, DD-PBE0, HISS, with the search for lower states, in our DFT code, 6 runs (173 atoms): 43 to 48 s each on one H100.", "HSE06 saddle search and single point, in our DFT code, 3 runs (173 atoms): 32 to 44 s each on one H100.", "r²SCAN relaxation and single point, in our DFT code, 3 runs (173 atoms): 206 to 270 s each on 8 vCPUs (AMD EPYC).", "HSE06 relaxation and single point, in our DFT code, 3 runs (173 atoms): 26 to 31 s each on one H100.", "the whole cell's rough r²SCAN force constants, by finite differences, in our DFT code, 6 runs (173 atoms): 192 to 235 s each on one H100.", "single points in r²SCAN, HSE06, DD-PBE0, HISS, with the search for lower states, in our DFT code, 5 runs (173 atoms): 45 to 75 s each on one H100."]}